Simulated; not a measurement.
{"subject": "Segregation of As to the Σ5 (210)[001] symmetric tilt boundary of Mo (bcc)", "series": ["Guests at the Σ5 (210)[001] symmetric tilt boundary of Mo (bcc), in which the guest changes", "As at the grain boundaries of Mo (bcc), in which the boundary changes", "As at the Σ5 (210)[001] symmetric tilt boundary of bcc metals, in which the host changes"], "method": "Plane-wave PAW r²SCAN, at a cutoff of 450 eV, with no spin–orbit coupling, zero-point energy or entropy. The periodic cell has 146 sites and one guest for every 0.89 nm² of the boundary, 7.0 Å from its images. Its size is fixed, and its second boundary, whose atoms are held, is 13.1 Å away. The learned potential PET-MAD proposed forms at the boundary from 38 starts. r²SCAN relaxed 8 of those forms, mostly the likeliest to be lowest. The perfect crystal, in a cell of 128 sites, was searched likewise. The starts had the guest both on sites and in holes, and an atom that it replaces goes to the perfect crystal. A guest beside a vacancy wasn't tried, and a large one may lie lower there. Relaxations ran to 0.015 eV/Å, looser than the program's default, on 4 k-points with a Gaussian smearing of 0.25 eV. Each energy is a single point on 24 k-points, at a smearing of 0.15 eV, with a search for lower electronic states, extrapolated to no smearing. In those the program solves a few k-points and interpolates to the rest, which isn't its default, and the search's trials take a coarser mesh. The other cells' meshes are about as dense. The other methods are such single points on r²SCAN's lowest structures, scaled to their own volume of Mo: PBEsol (300 eV, lengths × 0.9932) and RPBE (300 eV, lengths × 1.008). Neighbours are an element's atoms up to 1.25 times as far as its nearest. A segregation energy is a form's energy less that of the guest's lowest form in the perfect crystal, so a negative one means that the boundary binds it. Whether the guest would dissolve or precipitate isn't tested.", "known_errors": "In our tests on 14 cases in metals, twice the area moved the lowest segregation energy by 0.04 eV on average (6% of the mean size, and at most 0.20 eV), and the change in the work of separation by 0.05 eV on average (5% of the mean size, and at most 0.39 eV). Harder searches on other potentials found a form over 0.05 eV lower, in the bulk or at the boundary, in none of 40 random cases, and on the faces in 1 of 40.", "lab_check": "This sort missed its lab check, of segregation energies in metals. Differences between guests' enthalpies in one metal were off by 0.43 eV, or 139% of their measured size. The median of three of our higher-energy boundaries stood for a polycrystal. Ours is the lowest site's energy at 0 K, while a measurement is made hot, and averages over many sites.", "clean_boundary": {"method": "r²SCAN", "crystal": "bcc", "sigma": 5, "disorientation_deg": 36.87, "energy_J_m2": 2.16, "excess_volume_A": 0.24, "work_of_separation_J_m2": 4.6, "roomiest_hole_radius_A": 2.07, "roomiest_hole_radius_in_the_bulk_A": 1.76, "repeat_in_coincidence_cells": 4, "found_by": "A search of 8,089 trials on interatomic potentials, ranked by the learned PET-MAD, varied the grains' slide, the boundary's number of atoms and its repeat, at the crystal's composition. r²SCAN relaxed the lowest candidates, and this is the lowest of those that ended soundly, or the simplest that ties with it. Another form lies within 3% of its energy."}, "in_the_perfect_crystal": [{"form": "in place of Mo", "r²SCAN": {"site_without_the_guest": {"neighbours": "14 Mo at a mean 2.91 Å", "Voronoi_volume_A3": 15.6}, "guest_to_neighbours_A": {"Mo": [2.75, 2.75, 2.75, 2.75, 2.75, 2.75, 2.75, 2.75, 3.14, 3.14, 3.14, 3.14, 3.14, 3.14]}, "guest_Voronoi_volume_A3": 15.9, "largest_move_of_the_host_A": 0.02, "guest_Bader_charge_e": -0.84}}], "at_the_boundary": [{"form": "in place of Mo, 0.3 Å from the plane", "such_places_per_nm2": 2.25, "r²SCAN": {"site_without_the_guest": {"neighbours": "9 Mo at a mean 2.73 Å", "Voronoi_volume_A3": 15.8}, "guest_off_that_site_A": 0.45, "guest_to_neighbours_A": {"Mo": [2.54, 2.55, 2.56, 2.57, 2.59, 2.7, 2.72, 2.77, 2.85, 2.98]}, "guest_Voronoi_volume_A3": 14.6, "largest_move_of_the_host_A": 0.25, "guest_Bader_charge_e": -0.96, "segregation_energy_eV": -1.61}}, {"form": "in place of Mo, 0.5 Å from the plane", "such_places_per_nm2": 2.25, "r²SCAN": {"site_without_the_guest": {"neighbours": "9 Mo at a mean 2.75 Å", "Voronoi_volume_A3": 16.4}, "guest_off_that_site_A": 0.7, "guest_to_neighbours_A": {"Mo": [2.54, 2.55, 2.56, 2.58, 2.58, 2.7, 2.71, 2.77, 2.85, 2.98]}, "guest_Voronoi_volume_A3": 14.6, "largest_move_of_the_host_A": 0.64, "guest_Bader_charge_e": -0.96, "segregation_energy_eV": -1.6}}, {"form": "in place of Mo, 0.5 Å from the plane", "such_places_per_nm2": 1.13, "r²SCAN": {"site_without_the_guest": {"neighbours": "8 Mo at a mean 2.70 Å", "Voronoi_volume_A3": 16.4}, "guest_off_that_site_A": 1.02, "guest_to_neighbours_A": {"Mo": [2.54, 2.55, 2.57, 2.57, 2.6, 2.69, 2.73, 2.77, 2.85, 2.98]}, "guest_Voronoi_volume_A3": 14.6, "largest_move_of_the_host_A": 0.86, "guest_Bader_charge_e": -0.95, "segregation_energy_eV": -1.57}}, {"form": "in place of Mo, 1.0 Å from the plane", "such_places_per_nm2": 2.25, "r²SCAN": {"site_without_the_guest": {"neighbours": "11 Mo at a mean 2.83 Å", "Voronoi_volume_A3": 16.0}, "guest_to_neighbours_A": {"Mo": [2.62, 2.63, 2.65, 2.65, 2.66, 2.69, 2.74, 2.9, 3.08, 3.19, 3.23]}, "guest_Voronoi_volume_A3": 15.8, "largest_move_of_the_host_A": 0.14, "guest_Bader_charge_e": -0.93, "segregation_energy_eV": -0.87}}, {"form": "in place of Mo, 1.0 Å from the plane", "such_places_per_nm2": 2.25, "r²SCAN": {"site_without_the_guest": {"neighbours": "10 Mo at a mean 2.80 Å", "Voronoi_volume_A3": 15.8}, "guest_to_neighbours_A": {"Mo": [2.61, 2.63, 2.63, 2.65, 2.67, 2.69, 2.73, 2.9, 3.12, 3.17, 3.24]}, "guest_Voronoi_volume_A3": 15.8, "largest_move_of_the_host_A": 0.34, "guest_Bader_charge_e": -0.94, "segregation_energy_eV": -0.86}}, {"form": "in place of Mo, 1.0 Å from the plane", "such_places_per_nm2": 2.25, "r²SCAN": {"site_without_the_guest": {"neighbours": "12 Mo at a mean 2.86 Å", "Voronoi_volume_A3": 15.8}, "guest_to_neighbours_A": {"Mo": [2.62, 2.62, 2.64, 2.65, 2.66, 2.69, 2.74, 2.91, 3.11, 3.17, 3.23]}, "guest_Voronoi_volume_A3": 15.8, "largest_move_of_the_host_A": 0.72, "guest_Bader_charge_e": -0.93, "segregation_energy_eV": -0.84}}, {"form": "in place of Mo, 2.5 Å from the plane (the tightest site)", "such_places_per_nm2": 2.25, "r²SCAN": {"site_without_the_guest": {"neighbours": "13 Mo at a mean 2.85 Å", "Voronoi_volume_A3": 15.2}, "guest_to_neighbours_A": {"Mo": [2.59, 2.6, 2.63, 2.64, 2.78, 2.79, 2.8, 2.81, 2.88, 3.06, 3.11, 3.14]}, "guest_Voronoi_volume_A3": 15.3, "largest_move_of_the_host_A": 0.2, "guest_Bader_charge_e": -0.85, "segregation_energy_eV": -0.62}}, {"form": "in place of Mo, 1.4 Å from the plane (the roomiest site)", "such_places_per_nm2": 2.25, "r²SCAN": {"site_without_the_guest": {"neighbours": "15 Mo at a mean 3.06 Å", "Voronoi_volume_A3": 18.1}, "guest_to_neighbours_A": {"Mo": [2.66, 2.67, 2.67, 2.74, 2.74, 2.78, 2.79, 3.14, 3.17, 3.18, 3.21]}, "guest_Voronoi_volume_A3": 17.4, "largest_move_of_the_host_A": 1.19, "guest_Bader_charge_e": -0.77, "segregation_energy_eV": -0.25}}], "lowest_form": {"segregation_energy_eV": {"r²SCAN": -1.61, "PBEsol": -1.44, "RPBE": -1.48}, "agreement": "The methods agree on the sign. In r²SCAN, PBEsol and RPBE the boundary binds the guest. They span 0.17 eV, or 11% of the largest."}, "cohesion": {"method": "The cell is parted at the weakest cut that was found for the clean boundary (others may be as weak) by 13 Å of vacuum, with a dipole correction, and relaxed. The change in the work of separation is the guest's energy on the faces less that in its lowest form at the boundary (Rice and Wang's measure), so a positive one strengthens it and a negative one embrittles it. This is ideal brittle parting, with no plasticity, and it matters only as far as the guest gathers there. r²SCAN relaxed 3 of the potential's forms on the faces. Some places that would also draw an added Mo atom out of the perfect crystal aren't counted for an added guest.", "lab_check": "This sort passed its lab check, of the sign of a guest's effect on cohesion in metals. Most of those measurements are loose, and the size of the change is unchecked.", "with_the_guest_in_its_lowest_form_on_or_just_under_either_face": {"form": "added, 0.6 Å beyond the outermost plane of a face", "r²SCAN": {"guest_to_neighbours_A": {"Mo": [2.58, 2.59, 2.69, 2.71, 2.86, 3.09]}, "largest_move_of_the_host_A": 0.13, "guest_Bader_charge_e": -0.88, "change_in_work_function_eV": 0.14, "segregation_energy_eV": -3.51}, "change_in_work_of_separation_eV_per_guest": {"r²SCAN": -1.9, "PBEsol": -1.75, "RPBE": -1.77}, "at_this_coverage": {"r²SCAN": {"J_m2": -0.34, "percent_of_the_clean_work": -7.5}}, "agreement": "The methods agree on the sign. In r²SCAN, PBEsol and RPBE it lowers the work of separation of the boundary. They span 0.15 eV, or 8% of the largest."}, "with_the_guest_left_where_that_cut_finds_it": {"form": "in place of Mo, in the outermost plane of a face", "r²SCAN": {"site_without_the_guest": {"neighbours": "5 Mo at a mean 2.63 Å"}, "guest_to_neighbours_A": {"Mo": [2.6, 2.64, 2.68, 2.73, 2.91, 3.1, 3.18]}, "largest_move_of_the_host_A": 0.1, "guest_Bader_charge_e": -0.83, "change_in_work_function_eV": 0.09, "segregation_energy_eV": -3.28}, "change_in_work_of_separation_eV_per_guest": {"r²SCAN": -1.67, "PBEsol": -1.57, "RPBE": -1.56}, "at_this_coverage": {"r²SCAN": {"J_m2": -0.3, "percent_of_the_clean_work": -6.6}}, "agreement": "The methods agree on the sign. In r²SCAN, PBEsol and RPBE it lowers the work of this parting, which isn't the easiest. They span 0.11 eV, or 7% of the largest."}}, "structure": {"about": "The lowest form at the boundary, relaxed in r²SCAN, in Å, from the guest outwards. The boundary is normal to z.", "cell": [[12.603, 0.0, 0.0], [0.0, 7.045, 0.0], [0.0, 0.0, 26.192]], "atoms": "As 0.00 0.00 0.00; Mo 2.43 0.51 0.55; Mo 0.01 -1.99 1.58; Mo -2.47 0.47 0.50; Mo -1.52 0.68 -1.96; Mo 1.58 0.68 -1.94; Mo -1.54 -2.15 -0.55; Mo 1.59 -2.14 -0.54; Mo 0.00 0.84 2.64; Mo 0.02 2.74 -0.80; Mo 0.03 -1.49 -2.58; Mo -1.58 2.89 2.01; Mo 1.59 2.90 2.02; Mo -3.18 -1.97 1.55; Mo 3.20 -1.97 1.55; Mo -1.58 -1.30 3.55; Mo 1.59 -1.30 3.55; Mo 0.03 1.39 -3.95; Mo -3.11 -1.44 -2.56; Mo -3.16 2.78 -0.91; Mo 3.17 -1.44 -2.54; Mo 3.21 2.77 -0.90; Mo -3.18 0.80 2.93; Mo 3.18 0.81 2.96; Mo -1.54 3.44 -3.20; Mo 1.60 3.44 -3.18; Mo -1.55 -0.74 -4.67; Mo 1.61 -0.74 -4.66; Mo 4.95 0.40 0.76; Mo -4.64 0.70 -1.81; Mo -5.00 0.41 0.71; Mo 4.73 0.69 -1.78; Mo -4.68 -2.02 -0.51; Mo 4.73 -2.02 -0.51; Mo -3.13 1.41 -3.92; Mo 3.19 1.41 -3.90; Mo -1.55 1.50 4.91; Mo 1.56 1.50 4.92; Mo 0.01 -3.47 4.19; Mo 0.01 -0.62 5.60; Mo -4.70 2.86 1.99; Mo 4.72 2.87 2.01; Mo 0.03 -2.85 -5.34; Mo -4.74 -1.34 3.59; Mo 4.75 -1.34 3.60; Mo -3.14 -3.46 4.22; Mo 3.15 -3.46 4.24; Mo -3.15 -0.64 5.66; Mo 3.16 -0.64 5.68; Mo 1.61 2.10 -6.04; Mo -1.54 2.10 -6.06; Mo -4.69 -0.73 -4.61; Mo -4.70 3.49 -3.16; Mo 4.76 -0.73 -4.60; Mo 4.76 3.49 -3.15; Mo 0.04 -0.01 -6.76; Mo -3.12 -2.84 -5.32; Mo -6.29 -2.04 1.56; Mo 3.18 -2.84 -5.31; Mo -6.27 -1.41 -2.52; Mo -6.28 2.75 -0.89; Mo -6.29 0.80 3.00; Mo -4.72 1.49 4.97; Mo 4.73 1.49 4.98; Mo -1.57 -2.75 6.33; Mo 1.58 -2.74 6.33; Mo 0.01 2.18 7.02; Mo -3.11 0.00 -6.75; Mo 3.19 0.01 -6.73; Mo -6.27 1.42 -3.88; Mo 1.61 -2.10 -7.44; Mo -1.57 0.08 7.75; Mo -1.54 -2.10 -7.46; Mo -4.69 2.11 -6.01; Mo 1.58 0.08 7.76; Mo 4.76 2.11 -5.99; Mo -3.15 2.18 7.05; Mo 3.15 2.18 7.07; Mo -6.30 -3.47 4.26; Mo -4.72 -2.76 6.37; Mo 4.73 -2.76 6.38; Mo -6.30 -0.65 5.72; Mo 0.03 2.81 -8.17; Mo 0.00 -2.03 8.41; Mo -6.27 -2.82 -5.29; Mo -4.69 -2.10 -7.40; Mo 4.76 -2.09 -7.38; Mo 1.61 0.74 -8.88; Mo -1.53 0.74 -8.91; Mo -4.72 0.07 7.79; Mo 4.73 0.06 7.80; Mo -3.10 2.81 -8.15; Mo 3.18 2.81 -8.13; Mo -6.26 0.01 -6.71; Mo -3.15 -2.04 8.44; Mo 3.15 -2.04 8.47; Mo 0.05 -1.40 -9.55; Mo -1.57 2.86 9.15; Mo 1.58 2.87 9.16; Mo -6.30 2.18 7.11; Mo 0.01 0.77 9.87; Mo -4.69 0.73 -8.85; Mo 4.76 0.73 -8.83; Mo -3.13 -1.39 -9.53; Mo 3.21 -1.39 -9.51; Mo -3.15 0.77 9.89; Mo 3.15 0.78 9.91; Mo -6.26 2.82 -8.11; Mo -1.56 -1.36 10.52; Mo -4.73 2.86 9.19; Mo 1.56 -1.35 10.54; Mo 4.73 2.86 9.21; Mo -6.30 -2.05 8.50; Mo 1.66 -3.51 -10.21; Mo -1.55 -3.50 -10.30; Mo 0.01 1.53 -11.17; Mo -6.27 -1.39 -9.49; Mo 3.16 1.47 -11.10; Mo -4.71 -1.36 10.57; Mo -3.08 1.50 -11.14; Mo 0.00 -3.50 11.13; Mo 4.72 -1.36 10.58; Mo 1.64 -0.72 -11.55; Mo -1.56 -0.75 -11.57; Mo 4.77 3.52 -10.10; Mo -4.71 3.52 -10.13; Mo -6.30 0.78 9.95; Mo -3.13 -3.49 11.16; Mo 3.10 -3.48 11.24; Mo -1.59 1.44 12.11; Mo 1.61 1.47 12.14; Mo -4.72 -0.72 -11.54; Mo 4.77 -0.68 -11.53; Mo 0.00 -0.68 12.57; Mo -6.24 1.44 -11.07; Mo -3.11 -0.72 12.57; Mo 3.13 -0.72 12.58; Mo 1.13 -3.14 -12.71; Mo -4.76 1.50 12.18; Mo 4.75 1.53 12.21; Mo -1.43 -3.14 -12.87; Mo 3.63 -3.14 -12.45; Mo -6.29 -3.47 11.34; Mo -3.92 -3.23 -12.58; Mo -6.28 -0.75 12.60; Mo 6.20 -3.14 -12.29"}, "run_times": ["relaxations with the learned potential PET-MAD, which propose the guest's sites, 3 runs (128 to 146 atoms): 108 to 152 s each on 16 vCPUs (AMD EPYC, Intel Xeon).", "r²SCAN relaxation, 18 runs (128 to 146 atoms): 177 to 3,945 s each on 8 vCPUs (AMD EPYC, AMD EPYC 9755, Intel Xeon).", "r²SCAN single point, with a search for lower electronic states, in the DFT code, 2 runs (128 atoms): 340 to 1,048 s each on 16 vCPUs (AMD EPYC, Intel Xeon).", "PBEsol stresses of the perfect crystal, for its lattice, in the DFT code (1 atoms): 5 s on 16 vCPUs (AMD EPYC).", "PBEsol single point, with a search for lower electronic states, in the DFT code, 2 runs (128 atoms): 144 to 219 s each on 16 vCPUs (AMD EPYC).", "RPBE stresses of the perfect crystal, for its lattice, in the DFT code (1 atoms): 4 s on 16 vCPUs (AMD EPYC).", "RPBE single point, with a search for lower electronic states, in the DFT code, 2 runs (128 atoms): 100 to 532 s each on 16 vCPUs (AMD EPYC, Intel Xeon).", "r²SCAN single point, with a search for lower electronic states, in the DFT code (146 atoms): 43 s on one H200.", "r²SCAN single point, with a search for lower electronic states, in the DFT code, 11 runs (146 to 147 atoms): 44 to 87 s each on one H100.", "PBEsol single point, with a search for lower electronic states, in the DFT code, 3 runs (146 to 147 atoms): 34 to 35 s each on one H100.", "PBEsol single point, with a search for lower electronic states, in the DFT code, 2 runs (146 atoms): 21 to 32 s each on one H200.", "RPBE single point, with a search for lower electronic states, in the DFT code, 3 runs (146 to 147 atoms): 21 to 31 s each on one H100.", "RPBE single point, with a search for lower electronic states, in the DFT code, 2 runs (146 atoms): 25 to 26 s each on one H200.", "r²SCAN relaxation (146 atoms): 13 s on one H200.", "r²SCAN relaxation, 5 runs (146 to 147 atoms): 15 to 18 s each on one H100."]}